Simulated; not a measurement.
{"series": "Paramagnetic pairs with an interstitial H in bixbyite In₂O₃, at the charge 0", "what_changes": "its partner (a small v is a vacancy)", "about": "These values are gathered from the members' own records, and the series may have further members that aren't given here. A pair of members is compared in the methods that have both. The methods disagree on it if two put it in opposite orders, each by more than any stated margin, and it's otherwise too close to tell if one is within that margin. Signs are counted likewise. A percentage is null where the mean size is within the margin. Agreement between methods doesn't show that they're right.", "quantities": [{"quantity": "the principal hyperfine coupling of ¹¹⁵In, for the shell and along the axis where it's largest in HSE06, in MHz", "methods_and_checks": ["These are calculated by DFT in VASP, in HSE06, a dielectric-dependent PBE0, r²SCAN and PBEsol, all at HSE06's static structure, with no spin–orbit coupling. Even in the hybrids, a small isotropic part can be off by tens of per cent or more for that reason, as each record's tests on radicals show. Each cell has one k-point. For the same spin density a coupling goes as 1/S. Against measured couplings, HSE06's median error in size was 7% for nuclei other than transition-metal guests' own, which passed our check, and 39% for those, which missed it: d³ and d⁵ ions were too small, and the d⁷ and d⁸ ions of Co, Ni and Cu too large."], "members": [{"member": "C_O, S = 1/2", "note": "never the lowest charge. In PBEsol this coupling differs between the one k-point and a mesh by 18% of the larger.", "HSE06": -102.0, "DD-PBE0": -100.0, "r²SCAN": -106.0, "PBEsol": -81.9}, {"member": "O_i, S = 1/2", "note": "never the lowest charge", "HSE06": -142.0, "DD-PBE0": -140.0, "r²SCAN": -150.0, "PBEsol": -126.0}], "agreement": {"margin": 1.0, "all methods": {"on_each_member's_sign": {"agree": 2, "disagree": 0}, "on_each_pair's_order": {"agree": 1, "disagree": 0}}, "DD-PBE0 against HSE06": {"on_each_member's_sign": {"agree": 2, "disagree": 0}, "on_each_pair's_order": {"agree": 1, "disagree": 0}, "mean_difference": 2.0, "mean_absolute_difference_as_percent_of_the_mean_size": 1.6, "mean_absolute_difference_in_changes_between_members_as_percent_of_their_mean_size": 0.0}, "r²SCAN against HSE06": {"on_each_member's_sign": {"agree": 2, "disagree": 0}, "on_each_pair's_order": {"agree": 1, "disagree": 0}, "mean_difference": -6.0, "mean_absolute_difference_as_percent_of_the_mean_size": 4.9, "mean_absolute_difference_in_changes_between_members_as_percent_of_their_mean_size": 10.0}, "PBEsol against HSE06": {"on_each_member's_sign": {"agree": 2, "disagree": 0}, "on_each_pair's_order": {"agree": 1, "disagree": 0}, "mean_difference": 18.0, "mean_absolute_difference_as_percent_of_the_mean_size": 14.8, "mean_absolute_difference_in_changes_between_members_as_percent_of_their_mean_size": 10.2}}}, {"quantity": "the principal hyperfine coupling of ¹⁷O, for the shell and along the axis where it's largest in HSE06, in MHz", "methods_and_checks": ["These are calculated by DFT in VASP, in HSE06, a dielectric-dependent PBE0, r²SCAN and PBEsol, all at HSE06's static structure, with no spin–orbit coupling. Even in the hybrids, a small isotropic part can be off by tens of per cent or more for that reason, as each record's tests on radicals show. Each cell has one k-point. For the same spin density a coupling goes as 1/S. Against measured couplings, HSE06's median error in size was 7% for nuclei other than transition-metal guests' own, which passed our check, and 39% for those, which missed it: d³ and d⁵ ions were too small, and the d⁷ and d⁸ ions of Co, Ni and Cu too large."], "members": [{"member": "C_O, S = 1/2", "note": "never the lowest charge", "HSE06": -67.8, "DD-PBE0": -67.4, "r²SCAN": -68.2, "PBEsol": -62.8}, {"member": "O_i, S = 1/2", "note": "never the lowest charge", "HSE06": -277.0, "DD-PBE0": -274.0, "r²SCAN": -305.0, "PBEsol": -207.0}], "agreement": {"margin": 1.0, "all methods": {"on_each_member's_sign": {"agree": 2, "disagree": 0}, "on_each_pair's_order": {"agree": 1, "disagree": 0}}, "DD-PBE0 against HSE06": {"on_each_member's_sign": {"agree": 2, "disagree": 0}, "on_each_pair's_order": {"agree": 1, "disagree": 0}, "mean_difference": 1.7, "mean_absolute_difference_as_percent_of_the_mean_size": 1.0, "mean_absolute_difference_in_changes_between_members_as_percent_of_their_mean_size": 1.2}, "r²SCAN against HSE06": {"on_each_member's_sign": {"agree": 2, "disagree": 0}, "on_each_pair's_order": {"agree": 1, "disagree": 0}, "mean_difference": -14.2, "mean_absolute_difference_as_percent_of_the_mean_size": 8.2, "mean_absolute_difference_in_changes_between_members_as_percent_of_their_mean_size": 13.2}, "PBEsol against HSE06": {"on_each_member's_sign": {"agree": 2, "disagree": 0}, "on_each_pair's_order": {"agree": 1, "disagree": 0}, "mean_difference": 37.5, "mean_absolute_difference_as_percent_of_the_mean_size": 21.8, "mean_absolute_difference_in_changes_between_members_as_percent_of_their_mean_size": 31.1}}}]}